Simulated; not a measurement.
{"material": "P2₁/m Bi₂In₄S₉(001) on Fddd Sc₂Se₃(001)", "family": "junctions of semiconductors and insulators", "design": {"substrate": "Sc2Se3", "film": "Bi2In4S9", "fit": 1}, "method": "One abrupt interface between two stoichiometric slabs in vacuum, at 0 K, with the film strained to the substrate. Indices are on the axes of each space group's standard setting. Each crystal was relaxed beforehand in r²SCAN+rVV10 in VASP. The learned potential PET-MAD ranked its faces and endings, and with D3 chose the arrangement, and but for magnetic metals and some other magnets set the film's thinning and inner displacements and each slab's far face, which DFT holds as they are. r²SCAN+rVV10 in our DFT code (PAW, 480 eV, dipole correction) relaxed up to 6 Å on each side of the interface, and the same atoms of each slab alone, for up to three pairs of endings. The values are those of the pair with the highest work of separation less the cost of its two cuts, which is the potential's less what the bare slabs gain in DFT. Band edges are those of the unstrained bulk crystals in HSE06, plus any spin–orbit shift, lined up by the atoms' potentials in each slab's middle, and followed to the interface along any field there. The spin–orbit shifts of Bi₂In₄S₉ are HSE06's own, on that build. They're how far the whole zone's edges move, against the mean potential, when the coupling is turned on. The spin–orbit shifts of Sc₂Se₃ are from r²SCAN in VASP. For Sc₂Se₃, VASP's first run ended with a residual of over 0.02 in its density, so the shifts are a second's, which left the kinetic energy's density unmixed.", "check_against_measurements": {"summary": "The valence offsets were compared with published measurements on 103 pairs, whatever face was measured, and the conduction offsets on 40, many of them derived from measured gaps. They were 0.91 and 0.93 eV off (root mean square). Half of the valence offsets were within 0.38 eV, but 19 missed by over 1 eV, and the worst by 3.9 eV. Sorted afterwards, those with a face that is said to be made neutral by a partly filled plane, or with a warning of a field, did no better than predicting no change, and those with a gap of over 6 eV were about 1.2 eV off. The work and the dipole are unchecked. About a fifth of the library was added after this comparison: most of its magnets, ordered alloys and semimetals, every crystal of over 24 atoms, and those with Pr, Nd or a noble gas.", "properties": {"valence offset": {"bar": "missed, with a mean error in a change of 0.92 eV, against a bar of 0.35 and 1.76 for predicting no change", "least_change_taken_as_resolved": "0.95 eV"}, "conduction offset": {"bar": "missed, with a mean error in a change of 0.70 eV, against a bar of 0.35 and 1.42 for predicting no change", "least_change_taken_as_resolved": "0.95 eV"}}}, "known_limit": "Our DFT code often warns that a k-mesh, which is shifted off Γ, lacks the crystal's symmetry. For 107 bulk crystals with that warning, the HSE06 gaps were within 0.1 eV of VASP's. Its effect on the slabs is untested.", "warnings": ["Only those faces of Bi₂In₄S₉ that have small cells were tried, so it may have one of lower energy.", "Nothing tests how far the two crystals would react in time, or whether this interface could be grown. Other faces, endings or oxygen contents can give very different values."], "caution": "Some of these results are doubtful; see the notes after them.", "substrate": {"formula": "Sc2Se3", "space_group": "Fddd", "lattice_lengths_A": [7.689, 10.84, 23.003], "face": "(001)", "cells_in_the_ending": 1, "outer_planes_before_relaxing": "ScSe₂, Sc₂Se₂ at 1.9 Å", "on_the_relaxed_bare_face": "each element's outermost atom lies at a depth of 0.0 Å for Se and 0.3 Å for Sc", "hse06_gap_eV": 1.25, "r2scan_rvv10_gap_without_spin_orbit_coupling_eV": 0.9, "spin_orbit_coupling_included": true, "bare_ionisation_energy_eV": 5.45, "bare_electron_affinity_eV": 4.21}, "film": {"formula": "Bi2In4S9", "space_group": "P2_1/m", "lattice_lengths_A": [11.127, 3.925, 16.244], "face": "(001)", "cells_in_the_ending": 1, "outer_planes_before_relaxing": "S, BiS at 0.4 Å, In at 0.8 Å, S at 1.8 Å", "on_the_relaxed_bare_face": "each element's outermost atom lies at a depth of 0.0 Å for S, 0.9 Å for In and 1.5 Å for Bi", "note": "The lattice lengths are the unstrained crystal's, and the bare levels the strained film's.", "hse06_gap_eV": 2.17, "r2scan_rvv10_gap_without_spin_orbit_coupling_eV": 2.06, "spin_orbit_coupling_included": true, "bare_ionisation_energy_eV": 6.39, "bare_electron_affinity_eV": 4.22}, "fit": "2 cells of Bi₂In₄S₉(001) on 2 of Sc₂Se₃(001), with [010] along [100], in 83.3 Å² and 200 atoms; the film is strained by −2.1% and −2.6% in the plane and +2.0% along its normal", "values": {"valence_offset_eV": -0.73, "conduction_offset_eV": 0.2, "work_of_separation_J_per_m2": 0.82, "shortest_distance_across_A": 2.57, "interface_dipole_eV": 0.21, "alignment": "straddling (type I), with the lower conduction edge in Sc₂Se₃ and the higher valence edge in Sc₂Se₃"}, "standard_errors": {}, "definitions": {"valence_offset_eV": "The film's valence edge less the substrate's.", "conduction_offset_eV": "The film's conduction edge less the substrate's.", "work_of_separation_J_per_m2": "The energy to part the interface into two relaxed slabs, with the film still strained.", "shortest_distance_across_A": "The shortest distance between an atom of the substrate and one of the film.", "interface_dipole_eV": "How far joining raises the film's levels against the substrate's, from where a common vacuum level puts them."}, "search": ["the learned potential PET-MAD, with D3's dispersion, relaxed 48 placings of 3 pairs of endings, and has a work of separation of 0.86 J/m² for this one", "Sc₂Se₃ ends, before relaxing and in one cell of its face, in ScSe₂, Sc₂Se₂ at 1.9 Å", "Bi₂In₄S₉ ends, before relaxing and in one cell of its face, in S, BiS at 0.4 Å, In at 0.8 Å, S at 1.8 Å"], "other_endings": ["in the same DFT with Bi₂In₄S₉ ending in Bi, InS₂ at 0.3 Å, S at 0.7 Å, S at 2.6 Å, which ranks 0.25 J/m² behind: valence offset −0.74 eV, conduction offset +0.19 eV, dipole −0.01 eV and work of separation 0.66 J/m², with a bare ionisation energy of 6.19 eV for Bi₂In₄S₉ and S–Sc nearest across (its joined cell's furthest atom, of S, moved 0.75 Å)", "in the same DFT with Bi₂In₄S₉ ending in Bi, S at 0.3 Å, S at 2.6 Å, InS at 3.0 Å (the cut goes through a plane of InS₂, and leaves it partly filled, with S), which ranks 0.58 J/m² behind: valence offset +0.41 eV, conduction offset +1.33 eV, dipole −0.30 eV and work of separation 0.34 J/m², with a bare ionisation energy of 4.75 eV for Bi₂In₄S₉ and S–Sc nearest across (its joined cell's furthest atom, of S, moved 1.29 Å; less sure, for states deep in a bare slab's gap, a rearranged joined cell and a rearranged bare slab)"], "bonding": "shortest distance across 2.57 Å (S–Sc, the film's atom first); contacts within 1.17 times their covalent radii and 0.7 Å of both atoms' shortest: S–Sc 3.6 per nm² at 2.57–2.66 Å, In–Se 2.4 per nm² at 2.73–2.96 Å, In–Sc 1.2 per nm² at 3.24 Å", "structure": {"cell_A": [[-4.448, 6.271, 0.0], [-8.842, -6.271, 0.0], [0.0, 0.0, 69.12]], "symbols": "Sc Se Se Sc Se Se Sc Se Se Sc Sc Se Se Sc Se Se Sc Se Se Sc Sc Se Se Sc Se Se Sc Se Se Sc Sc Se Se Sc Se Se Sc Se Se Sc Sc Se Se Sc Se Se Sc Se Se Sc Sc Se Se Sc Se Se Sc Se Se Sc Sc Se Se Sc Se Se Sc Se Se Sc Sc Se Se Sc Se Se Sc Se Se Sc S S Bi In S In S S S In Bi S S In S S In S S Bi In S S S In S In Bi S S S S Bi In S In S S S In Bi S S In S S In S S Bi In S S S In S In Bi S S S S Bi In S In S S S In Bi S S In S S In S S Bi In S S S In S In Bi S S S S Bi In S In S S S In Bi S S In S S In S S Bi In S S S In S In Bi S S", "substrate_atoms": 80, "positions_from_the_learned_potential_A": [[-11.07, -3.13, 7.65], [-8.99, -1.66, 7.27], [-4.3, 1.65, 7.28], [-7.75, -3.13, 9.13], [-1.09, 1.52, 9.28], [-12.2, -1.52, 9.28], [-9.97, 0.01, 9.14], [-4.42, 1.61, 11.09], [-8.87, -1.61, 11.09], [-2.23, 3.14, 11.18], [-5.55, 3.14, 13.04], [-3.33, 4.67, 13.06], [-9.96, -4.67, 13.06], [-0.0, 0.0, 14.92], [-8.84, -1.58, 14.95], [-4.45, 1.58, 14.95], [-2.22, 3.14, 14.98], [-9.92, -4.72, 16.84], [-3.37, 4.72, 16.84], [-5.55, 3.14, 16.86], [-6.64, -0.0, 18.79], [-4.47, 1.58, 18.81], [-8.82, -1.58, 18.81], [-3.32, 0.0, 20.67], [-3.35, 4.72, 20.7], [-1.1, 1.55, 20.7], [-5.55, 3.14, 20.73], [-8.86, -1.53, 22.59], [-4.43, 1.53, 22.59], [-6.64, -0.0, 22.61], [-3.34, -0.01, 24.53], [-1.14, 1.53, 24.49], [-12.16, -1.54, 24.49], [-11.05, -3.11, 26.38], [-4.43, 1.57, 26.46], [-8.85, -1.58, 26.36], [-13.27, 0.01, 26.39], [-12.16, -1.56, 28.19], [-9.94, -4.68, 28.19], [-3.24, 0.07, 28.23], [-4.42, -3.13, 7.65], [-2.35, -1.66, 7.27], [-10.95, 1.65, 7.28], [-5.55, 3.14, 9.13], [-7.74, 1.52, 9.28], [-5.56, -1.52, 9.28], [-3.32, 0.01, 9.14], [-6.62, -4.67, 11.09], [-6.67, 4.67, 11.09], [-4.42, -3.14, 11.18], [-7.74, -3.14, 13.04], [-5.53, -1.6, 13.06], [-7.76, 1.6, 13.06], [-6.65, 0.0, 14.92], [-6.65, 4.69, 14.95], [-6.64, -4.69, 14.95], [-8.87, 3.14, 14.98], [-7.72, 1.55, 16.84], [-5.57, -1.55, 16.84], [-7.74, -3.14, 16.86], [0.0, 0.0, 18.79], [-6.66, -4.69, 18.81], [-6.63, 4.69, 18.81], [-9.97, 0.0, 20.67], [-5.54, -1.55, 20.7], [-7.75, 1.55, 20.7], [-7.74, -3.14, 20.73], [-2.21, -1.53, 22.59], [-11.08, 1.53, 22.59], [-0.0, -0.0, 22.61], [-9.95, 0.02, 24.51], [-7.74, 1.55, 24.58], [-5.53, -1.53, 24.6], [-8.88, 3.1, 26.5], [-6.62, -4.68, 26.35], [-2.23, -1.57, 26.46], [-6.69, 0.0, 26.52], [-5.43, -1.5, 28.4], [-7.82, 1.54, 28.4], [-10.01, -0.02, 28.21], [-5.97, 2.86, 61.85], [-10.17, -2.49, 61.34], [-3.29, 2.39, 60.32], [-6.07, 0.43, 60.97], [-8.61, 0.98, 60.65], [-10.63, -0.46, 59.75], [-3.75, 4.42, 58.64], [-5.56, 0.78, 58.49], [-8.79, -1.5, 58.14], [-7.99, 1.42, 58.09], [-3.04, 2.58, 55.99], [-8.37, 1.15, 55.64], [-5.64, 3.09, 55.6], [-8.62, -1.38, 55.59], [-11.28, -0.92, 55.17], [-3.03, 2.57, 53.37], [-5.7, 3.02, 52.95], [-8.68, -1.44, 52.94], [-5.95, 0.49, 52.9], [-11.27, -0.93, 52.55], [-6.97, -0.21, 50.79], [-4.81, 3.67, 50.68], [-9.14, 0.61, 49.97], [-10.42, -2.69, 49.08], [-3.7, 2.1, 49.03], [-5.76, 0.62, 48.66], [-8.04, 1.38, 47.6], [-11.31, -0.97, 47.24], [-4.63, 3.8, 47.11], [-8.19, -1.07, 46.72], [-7.09, 2.03, 45.29], [-10.65, -2.84, 44.89], [-3.98, 1.93, 44.77], [-7.24, -0.42, 44.41], [-9.53, 0.34, 43.34], [-11.58, -1.15, 42.97], [-4.86, 3.65, 42.92], [-6.15, 0.35, 42.04], [-10.47, -2.71, 41.32], [-8.32, 1.16, 41.22], [-4.01, 1.89, 39.46], [-9.34, 0.47, 39.11], [-6.61, 2.41, 39.07], [-9.58, -2.06, 39.06], [-3.41, 4.66, 38.64], [-4.0, 1.89, 36.84], [-6.67, 2.34, 36.42], [-9.64, -2.13, 36.41], [-6.92, -0.19, 36.37], [-3.4, 4.65, 36.02], [-7.68, -0.77, 34.13], [-5.9, 2.89, 34.14], [-9.89, 0.05, 33.42], [-2.4, 2.99, 33.06], [-4.54, 1.54, 32.52], [-6.55, 0.02, 31.93], [-8.83, 0.82, 31.09], [-12.02, -1.46, 31.29], [-5.26, 3.33, 30.77], [-9.05, -1.6, 30.11], [-3.74, -0.28, 61.85], [-7.94, -5.63, 61.34], [-1.06, -0.74, 60.32], [-3.84, -2.7, 60.97], [-6.38, -2.15, 60.65], [-8.41, -3.6, 59.75], [-1.53, 1.29, 58.64], [-3.34, -2.35, 58.49], [-6.57, -4.64, 58.14], [-5.76, -1.72, 58.09], [-0.82, -0.56, 55.99], [-6.15, -1.98, 55.64], [-3.42, -0.05, 55.6], [-6.39, -4.51, 55.59], [-9.06, -4.06, 55.17], [-0.81, -0.56, 53.37], [-3.48, -0.12, 52.95], [-10.9, 1.69, 52.94], [-8.17, 3.63, 52.9], [-9.05, -4.07, 52.55], [-4.74, -3.34, 50.79], [-2.59, 0.53, 50.68], [-6.92, -2.53, 49.97], [-12.65, 0.45, 49.08], [-1.48, -1.03, 49.03], [-7.99, 3.76, 48.66], [-5.82, -1.76, 47.6], [-9.08, -4.1, 47.24], [-2.41, 0.67, 47.11], [-5.97, -4.21, 46.72], [-4.87, -1.11, 45.29], [-12.88, 0.29, 44.89], [-1.76, -1.2, 44.77], [-5.02, -3.56, 44.41], [-7.3, -2.8, 43.34], [-9.36, -4.28, 42.97], [-2.64, 0.51, 42.92], [-8.37, 3.48, 42.04], [-8.25, -5.85, 41.32], [-6.1, -1.97, 41.22], [-1.78, -1.24, 39.46], [-7.11, -2.67, 39.11], [-4.38, -0.73, 39.07], [-7.36, -5.2, 39.06], [-1.18, 1.53, 38.64], [-1.78, -1.25, 36.84], [-4.44, -0.8, 36.42], [-11.87, 1.01, 36.41], [-9.14, 2.94, 36.37], [-1.17, 1.52, 36.02], [-5.5, -3.86, 34.13], [-3.66, -0.24, 34.1], [-7.68, -3.09, 33.3], [-0.2, -0.11, 33.06], [-6.72, 4.62, 32.52], [-4.38, -3.05, 31.94], [-6.61, -2.33, 30.73], [-9.69, -4.51, 31.3], [-2.98, 0.24, 30.76], [-11.18, 1.4, 30.11]], "relaxed_positions_A": [[-11.07, -3.13, 7.65], [-8.99, -1.66, 7.27], [-4.3, 1.65, 7.28], [-7.75, -3.13, 9.13], [-1.09, 1.52, 9.28], [-12.2, -1.52, 9.28], [-9.97, 0.01, 9.14], [-4.42, 1.61, 11.09], [-8.87, -1.61, 11.09], [-2.23, 3.14, 11.18], [-5.55, 3.14, 13.04], [-3.33, 4.67, 13.06], [-9.96, -4.67, 13.06], [0.0, 0.0, 14.92], [-8.84, -1.58, 14.95], [-4.45, 1.58, 14.95], [-2.22, 3.14, 14.98], [-9.92, -4.72, 16.84], [-3.37, 4.72, 16.84], [-5.55, 3.14, 16.86], [-6.64, 0.0, 18.79], [-4.47, 1.58, 18.81], [-8.82, -1.58, 18.81], [-3.32, 0.0, 20.67], [-3.35, 4.72, 20.7], [-1.1, 1.55, 20.7], [-5.55, 3.14, 20.73], [-8.86, -1.53, 22.59], [-4.43, 1.53, 22.59], [-6.64, 0.0, 22.61], [-3.34, -0.02, 24.52], [-1.15, 1.53, 24.5], [-12.16, -1.54, 24.5], [-11.06, -3.12, 26.38], [-4.43, 1.57, 26.47], [-8.86, -1.57, 26.37], [-13.27, 0.01, 26.4], [-12.16, -1.56, 28.19], [-9.94, -4.68, 28.21], [-3.24, 0.06, 28.23], [-4.42, -3.13, 7.65], [-2.35, -1.66, 7.27], [-10.95, 1.65, 7.28], [-5.55, 3.14, 9.13], [-7.74, 1.52, 9.28], [-5.56, -1.52, 9.28], [-3.32, 0.01, 9.14], [-6.62, -4.67, 11.09], [-6.67, 4.67, 11.09], [-4.42, -3.14, 11.18], [-7.74, -3.14, 13.04], [-5.53, -1.6, 13.06], [-7.76, 1.6, 13.06], [-6.65, 0.0, 14.92], [-6.65, 4.69, 14.95], [-6.64, -4.69, 14.95], [-8.87, 3.14, 14.98], [-7.72, 1.55, 16.84], [-5.57, -1.55, 16.84], [-7.74, -3.14, 16.86], [0.0, 0.0, 18.79], [-6.66, -4.69, 18.81], [-6.63, 4.69, 18.81], [-9.97, 0.0, 20.67], [-5.54, -1.55, 20.7], [-7.75, 1.55, 20.7], [-7.74, -3.14, 20.73], [-2.21, -1.53, 22.59], [-11.08, 1.53, 22.59], [0.0, 0.0, 22.61], [-9.95, 0.02, 24.5], [-7.74, 1.55, 24.6], [-5.54, -1.53, 24.61], [-8.88, 3.1, 26.5], [-6.62, -4.68, 26.37], [-2.23, -1.57, 26.47], [-6.68, -0.0, 26.52], [-5.43, -1.5, 28.41], [-7.83, 1.53, 28.41], [-10.01, -0.03, 28.22], [-5.95, 2.87, 61.88], [-10.15, -2.48, 61.36], [-3.27, 2.41, 60.35], [-6.05, 0.44, 61.0], [-8.59, 1.0, 60.68], [-10.61, -0.45, 59.78], [-3.73, 4.43, 58.66], [-5.54, 0.8, 58.52], [-8.77, -1.49, 58.17], [-7.97, 1.43, 58.11], [-3.02, 2.59, 56.02], [-8.35, 1.16, 55.67], [-5.62, 3.1, 55.62], [-8.6, -1.37, 55.61], [-11.26, -0.91, 55.2], [-3.02, 2.58, 53.4], [-5.68, 3.03, 52.98], [-8.66, -1.43, 52.97], [-5.93, 0.5, 52.93], [-11.25, -0.92, 52.58], [-6.95, -0.2, 50.82], [-4.8, 3.68, 50.71], [-9.12, 0.62, 49.99], [-10.4, -2.67, 49.11], [-3.68, 2.11, 49.06], [-5.74, 0.64, 48.69], [-8.02, 1.39, 47.63], [-11.29, -0.96, 47.27], [-4.61, 3.82, 47.14], [-8.17, -1.06, 46.75], [-7.07, 2.04, 45.32], [-10.63, -2.83, 44.92], [-3.96, 1.95, 44.79], [-7.22, -0.41, 44.44], [-9.51, 0.35, 43.37], [-11.56, -1.13, 43.0], [-4.84, 3.66, 42.95], [-6.13, 0.36, 42.07], [-10.45, -2.7, 41.35], [-8.3, 1.18, 41.24], [-3.99, 1.9, 39.49], [-9.32, 0.48, 39.14], [-6.59, 2.42, 39.1], [-9.56, -2.05, 39.08], [-3.39, 4.67, 38.67], [-3.98, 1.9, 36.87], [-6.65, 2.35, 36.45], [-9.62, -2.12, 36.44], [-6.9, -0.18, 36.4], [-3.38, 4.66, 36.05], [-7.66, -0.76, 34.14], [-5.97, 2.84, 34.13], [-9.87, 0.07, 33.44], [-2.4, 2.99, 33.09], [-4.53, 1.55, 32.53], [-6.54, 0.01, 31.93], [-8.82, 0.82, 31.11], [-12.0, -1.44, 31.33], [-5.25, 3.35, 30.78], [-9.05, -1.6, 30.13], [-3.72, -0.26, 61.88], [-7.92, -5.61, 61.36], [-1.04, -0.73, 60.35], [-3.82, -2.69, 61.0], [-6.36, -2.14, 60.68], [-8.39, -3.58, 59.78], [-1.51, 1.3, 58.66], [-3.32, -2.34, 58.52], [-6.55, -4.63, 58.17], [-5.74, -1.71, 58.11], [-0.8, -0.55, 56.02], [-6.13, -1.97, 55.67], [-3.4, -0.03, 55.62], [-6.37, -4.5, 55.61], [-9.04, -4.05, 55.2], [-0.79, -0.55, 53.4], [-3.46, -0.1, 52.98], [-10.88, 1.7, 52.97], [-8.15, 3.64, 52.93], [-9.03, -4.06, 52.58], [-4.73, -3.33, 50.82], [-2.57, 0.55, 50.71], [-6.9, -2.52, 49.99], [-12.63, 0.46, 49.11], [-1.46, -1.02, 49.06], [-7.97, 3.77, 48.69], [-5.8, -1.75, 47.63], [-9.06, -4.09, 47.27], [-2.39, 0.68, 47.14], [-5.95, -4.2, 46.75], [-4.85, -1.09, 45.32], [-12.86, 0.3, 44.92], [-1.74, -1.19, 44.79], [-5.0, -3.54, 44.44], [-7.28, -2.79, 43.37], [-9.34, -4.27, 43.0], [-2.62, 0.52, 42.95], [-8.35, 3.5, 42.07], [-8.23, -5.84, 41.35], [-6.08, -1.96, 41.24], [-1.76, -1.23, 39.49], [-7.09, -2.66, 39.14], [-4.36, -0.72, 39.1], [-7.34, -5.19, 39.08], [-1.16, 1.54, 38.67], [-1.76, -1.24, 36.87], [-4.42, -0.79, 36.45], [-11.85, 1.02, 36.44], [-9.12, 2.95, 36.4], [-1.15, 1.53, 36.05], [-5.48, -3.84, 34.15], [-3.69, -0.26, 34.1], [-7.67, -3.08, 33.32], [-0.2, -0.12, 33.09], [-6.71, 4.62, 32.53], [-4.38, -3.04, 31.93], [-6.61, -2.33, 30.74], [-9.67, -4.5, 31.33], [-2.97, 0.25, 30.77], [-11.18, 1.4, 30.13]], "largest_force_eV_per_A": 0.022}, "notes_on_the_results": {"warnings": ["The comparison with measurements had no search of the whole zone, and took every spin–orbit shift from r²SCAN, so it doesn't test how the edges of Bi₂In₄S₉ are found here."]}, "run_times": ["structure search with the learned potential PET-MAD and D3 (200 atoms): 464 s on 16 vCPUs (AMD EPYC).", "r²SCAN+rVV10 potentials and edges of a bulk crystal in our DFT code, 2 runs (20 to 30 atoms): 9 to 28 s each on 16 vCPUs (AMD EPYC).", "HSE06 band edges of a bulk crystal in our DFT code, 2 runs (20 to 30 atoms): 12 to 35 s each on 60 vCPUs (AMD EPYC).", "r²SCAN+rVV10 relaxation of a slab in our DFT code, 7 runs (80 to 200 atoms): 97 to 824 s each on 16 vCPUs (AMD EPYC, Intel Xeon).", "r²SCAN+rVV10 single point of a slab in our DFT code, 6 runs (80 to 200 atoms): 75 to 944 s each on 16 vCPUs (AMD EPYC, Intel Xeon).", "r²SCAN+rVV10 single point of a slab in our DFT code (200 atoms): 167 s on 60 vCPUs (AMD EPYC).", "HSE06 band edges of Sc₂Se₃, at listed points and over the zone, in our DFT code (20 atoms): 71 s on 16 vCPUs (AMD EPYC).", "HSE06 band edges of Bi₂In₄S₉, at listed points and over the zone, in our DFT code (30 atoms): 33 s on 16 vCPUs (AMD EPYC).", "HSE06 band edges of Bi₂In₄S₉ over the zone, without and with spin–orbit coupling, each started from r²SCAN, in our DFT code (30 atoms): 1,197 s on 16 vCPUs (Intel Xeon)."]}